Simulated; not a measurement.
{"formula": "SrHf4(PO4)6", "space_group": "R-3", "property": "effective masses", "method": {"name": "r²SCAN without spin–orbit coupling or phonons, as the bare bands' conductivity masses, averaged over each edge's carriers at 300 K", "program": "The DFT code and BoltzTraP2 26.3.1"}, "notes": ["A carrier's mass is the harmonic mean over directions.", "The distance to the next band is the least at one k-point, among the states within 0.1 eV of the edge.", "A density-of-states mass gives the effective density of states at 300 K, and can lie under the conductivity mass where a band isn't parabolic.", "Coordinates of k are in the reciprocal axes of the conventional cell.", "The remaining notes are on the crystal's structure and ground state.", "The gap in r²SCAN is typically 20 to 30% too narrow, by our tests."], "caution": "Some of these results are doubtful; see the notes after them.", "structure": {"cell": {"a": 8.682, "c": 23.375}, "sites": [["Sr", "3a", 0, 0, 0], ["Hf", "6c", 0, 0, 0.1493], ["Hf", "6c", 0, 0, 0.355], ["P", "18f", 0.007, 0.2901, 0.748], ["O", "18f", 0.0045, 0.1833, 0.0886], ["O", "18f", 0.0059, 0.8095, 0.1966], ["O", "18f", 0.0584, 0.2193, 0.4024], ["O", "18f", 0.0669, 0.219, 0.6979]], "relaxed_in": "r²SCAN", "starting_structure": "a guess, made by putting other elements into another crystal's structure, and relaxing or resizing it with learned potentials"}, "values": {"electron_mass_mₑ": 9.5, "electron_masses_by_direction_mₑ": {"in the ab plane": 9.4, "along c": 9.8}, "electron_density_of_states_mass_mₑ": 8.1, "effective_density_of_conduction_states_at_300_K_per_cm3": 5.8e+20, "conduction_bottom_at": "near k = (0, 0, 0.9)", "distance_to_the_next_conduction_band_eV": 0.12, "hole_mass_mₑ": 21, "hole_masses_by_direction_mₑ": {"in the ab plane": 24, "along c": 17}, "hole_density_of_states_mass_mₑ": 20, "effective_density_of_valence_states_at_300_K_per_cm3": 2.3e+21, "valence_top_at": "zone-boundary point k = (0, 0.5, 1)", "distance_to_the_next_valence_band_eV": 0.0}, "ground_state": {"method": "r²SCAN", "program": "dft", "energy_above_hull_meV_per_atom": 0, "magnetic_order": "none"}, "notes_on_the_results": {"on_the_method": {"known_error": "We have no test on bands as narrow as its electrons' and holes', whose masses depend strongly on the functional, and whose real carriers often hop as small polarons."}}, "run_times": {"this_property": ["r²SCAN single point with band energies, 4 runs (35 atoms, 25 k-points): from 13 s (bands at 23 k-points) to 1.8 min (bands at 320 k-points) on 16 vCPUs (AMD EPYC), summing to 4.5 min.", "BoltzTraP2, band interpolation and Boltzmann transport (35 atoms, 15 bands, 150 irreducible k-points): 6 s on 4 vCPUs (AMD EPYC).", "Together these used 72 vCPU-minutes."]}}